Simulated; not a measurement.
{"formula": "Fr4RuO4", "space_group": "I4/m", "property": "effective masses", "method": {"name": "r²SCAN+rVV10 without spin–orbit coupling or phonons, as the bare bands' conductivity masses, averaged over each edge's carriers at 300 K", "program": "The DFT code and BoltzTraP2 26.3.1"}, "notes": ["A carrier's mass is the harmonic mean over directions.", "The distance to the next band is the least at one k-point, among the states within 0.1 eV of the edge.", "The masses are averaged over magnetic domains.", "Spin–orbit coupling on its heavy atoms can change the masses markedly.", "The moments are held in their order, which a real crystal may have lost at 300 K. Another order, even of nearly the same energy, can halve or double a heavy mass.", "Values are capped at 50 mₑ. A heavier mass is only rough, and the interpolation's noise can make it far too light.", "The remaining notes are on the crystal's structure and ground state.", "Nearly all the compounds of Fr from which the hull is built are copies of like elements' compounds, so a missing competing phase is likelier than usual.", "Without a U, the gap in r²SCAN+rVV10 of a compound with moments on an open d shell can be several times too narrow.", "The magnetic orders were compared without spin–orbit coupling, which is strong on Ru, and can change which is lowest.", "r²SCAN+rVV10 can choose the wrong magnetic order, or give one to a crystal that really has none."], "caution": "Some of these results are doubtful; see the notes after them.", "values": {"electron_mass_mₑ": 16, "electron_masses_by_direction_mₑ": {"in the ab plane": 12, "along c": "over 50"}, "electron_density_of_states_mass_mₑ": 12, "effective_density_of_conduction_states_at_300_K_per_cm3": 1e+21, "distance_to_the_next_conduction_band_of_its_spin_eV": 0.67, "hole_mass_mₑ": 14, "hole_masses_by_direction_mₑ": {"in the ab plane": 13, "along c": 16}, "hole_density_of_states_mass_mₑ": 12, "effective_density_of_valence_states_at_300_K_per_cm3": 1.1e+21, "distance_to_the_next_valence_band_of_its_spin_eV": 0.0}, "structure": {"cell": {"a": 8.742, "c": 5.991}, "sites": [["Fr", "8h", 0.2017, 0.3927, 0], ["Ru", "2a", 0, 0, 0], ["O", "8h", 0.0667, 0.7934, 0]], "relaxed_in": "r²SCAN+rVV10", "starting_structure": "a guess, made by putting other elements into another crystal's structure, with its cell estimated from like compounds, by learned potentials and a fit to DFT's volumes"}, "ground_state": {"method": "r²SCAN+rVV10", "program": "dft", "energy_above_hull_meV_per_atom": 0, "magnetic_order": "antiferromagnetic"}, "notes_on_the_results": {"notes": ["Electrons: 11.7 mₑ in the ab plane and 68 along c, with a harmonic mean of 16.2. Their density-of-states mass, with all bands and valleys, is 11.9 mₑ. At the edge's own wavevector, the next band of its spin lies 0.68 eV higher. Among the states within 0.1 eV of the edge, that vertical distance falls to about 0.67 eV.", "The gap of these bands, 0.79 eV, is well under HSE06's, 2.08, so their edges may be other states than the real ones, or have other shapes.", "The magnetic cell is twice as large as the crystal's primitive cell. That folds the bands, so the next band can be the same one, brought from another wavevector."], "on_the_method": {"known_error": "We have no test on magnets or on bands as narrow as its electrons' and holes', whose masses depend strongly on the functional, and whose real carriers often hop as small polarons."}}, "run_times": {"this_property": ["r²SCAN+rVV10 single point with band energies, 6 runs (18 atoms, 128 k-points, spin-polarised): from 48 s (bands at 62 k-points) to 7.3 min (bands at 320 k-points) on 16 vCPUs, summing to 19 min.", "BoltzTraP2, band interpolation and Boltzmann transport (18 atoms, 6 bands, 331 irreducible k-points): 6 s on 4 vCPUs (Intel Xeon).", "Together these used 5.1 vCPU-hours."]}}